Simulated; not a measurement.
{"material": "Hf2Ni2Sn", "structure_type": "space group P4/mbm", "space_group": "P4/mbm (127)", "method": "Plane-wave PAW DFT, on a perfect, fully ordered crystal. r²SCAN, PBEsol and RPBE each relaxed it at 0 K within its space group, and searched its primitive cell for a lower electronic or magnetic state. Each keeps its own lattice. The main method is r²SCAN, whose lattice and moments any further method takes, with no such search. Spin–orbit coupling is left out unless it's named. The values are thermal means at 295 K over the interpolated bands' Fermi surface, of both spins. ρλ is the resistivity times the mean free path if every state has the same path, and at equal specularity and reflection a lower one usually means that walls and grain boundaries cost less. Its mean is that of the mean conductivity. The ballistic conductance is per area of the named plane. Sheets are counted in the double-zone scheme where the space group sticks bands together. A separate HSE06 run did search for a lower state, and the doubts give its result. These values have no lab check of their own.", "conventional_cell_by_method": {"r²SCAN": {"a_A": 7.0242, "c_A": 3.3774}, "PBEsol": {"a_A": 6.9901, "c_A": 3.3554}, "RPBE": {"a_A": 7.1416, "c_A": 3.4308}}, "primitive_cell_in_r²SCAN": {"vectors_A": [[7.0242, 0.0, 0.0], [0.0, 7.0242, 0.0], [0.0, 0.0, 3.3774]], "fractional_sites": [["Hf", 0.166, 0.666, 0.0], ["Hf", 0.834, 0.334, 0.0], ["Hf", 0.334, 0.166, 0.0], ["Hf", 0.666, 0.834, 0.0], ["Ni", 0.3741, 0.8741, 0.5], ["Ni", 0.6259, 0.1259, 0.5], ["Ni", 0.1259, 0.3741, 0.5], ["Ni", 0.8741, 0.6259, 0.5], ["Sn", 0.0, 0.0, 0.5], ["Sn", 0.5, 0.5, 0.5]]}, "doubts": ["Some of these results are doubtful; see the notes after them."], "by_method": {"r²SCAN": {"rho_lambda_1e-16_ohm_m2": {"along a": 39.1, "along c": 8.01, "mean": 17.0}, "ballistic_conductance_1e15_S_m2": {"(001)": 0.701, "(100)": 0.257, "(110)": 0.247, "(101)": 0.648, "(111)": 0.607, "mean over all planes": 0.44}, "area_of_both_spins_per_A2": 17.9, "mean_speed_1e5_m_s": 5.3, "states_per_eV_and_atom": 0.369}, "PBEsol": {"rho_lambda_1e-16_ohm_m2": {"along a": 34.9, "along c": 8.09, "mean": 16.6}, "ballistic_conductance_1e15_S_m2": {"(001)": 0.708, "(100)": 0.282, "(110)": 0.271, "(101)": 0.653, "(111)": 0.612, "mean over all planes": 0.452}, "area_of_both_spins_per_A2": 18.4, "mean_speed_1e5_m_s": 4.87, "states_per_eV_and_atom": 0.411}, "RPBE": {"rho_lambda_1e-16_ohm_m2": {"along a": 37.6, "along c": 8.38, "mean": 17.4}, "ballistic_conductance_1e15_S_m2": {"(001)": 0.675, "(100)": 0.262, "(110)": 0.253, "(101)": 0.626, "(111)": 0.588, "mean over all planes": 0.431}, "area_of_both_spins_per_A2": 17.6, "mean_speed_1e5_m_s": 4.86, "states_per_eV_and_atom": 0.416}, "r²SCAN with spin–orbit coupling": {"rho_lambda_1e-16_ohm_m2": {"along a": 40.8, "along c": 8.0, "mean": 17.2}, "ballistic_conductance_1e15_S_m2": {"(001)": 0.698, "(100)": 0.247, "(110)": 0.24, "(101)": 0.644, "(111)": 0.603, "mean over all planes": 0.435}, "area_of_both_spins_per_A2": 17.7, "mean_speed_1e5_m_s": 5.22, "states_per_eV_and_atom": 0.37}, "LAK": {"rho_lambda_1e-16_ohm_m2": {"along a": 42.4, "along c": 7.96, "mean": 17.4}, "ballistic_conductance_1e15_S_m2": {"(001)": 0.698, "(100)": 0.24, "(110)": 0.232, "(101)": 0.644, "(111)": 0.602, "mean over all planes": 0.432}, "area_of_both_spins_per_A2": 17.6, "mean_speed_1e5_m_s": 5.53, "states_per_eV_and_atom": 0.348}, "TASK": {"rho_lambda_1e-16_ohm_m2": {"along a": 41.8, "along c": 7.89, "mean": 17.2}, "ballistic_conductance_1e15_S_m2": {"(001)": 0.703, "(100)": 0.242, "(110)": 0.234, "(101)": 0.65, "(111)": 0.609, "mean over all planes": 0.437}, "area_of_both_spins_per_A2": 17.8, "mean_speed_1e5_m_s": 5.89, "states_per_eV_and_atom": 0.328}, "HSE06": {"rho_lambda_1e-16_ohm_m2": {"along a": 47.7, "along c": 8.0, "mean": 18.0}, "ballistic_conductance_1e15_S_m2": {"(001)": 0.686, "(100)": 0.219, "(110)": 0.213, "(101)": 0.633, "(111)": 0.592, "mean over all planes": 0.418}, "area_of_both_spins_per_A2": 17.0, "mean_speed_1e5_m_s": 6.57, "states_per_eV_and_atom": 0.28}}, "mean_rho_lambda": {"range_across_methods_as_percent_of_their_mean": 7.9, "over_copper's_in_the_same_functional": {"r²SCAN": 2.59, "PBEsol": 2.54, "RPBE": 2.51, "r²SCAN with spin–orbit coupling": 2.62, "LAK": 2.63, "TASK": 2.61, "HSE06": 2.73}}, "sheets_in_r²SCAN_at_0_K_with_at_least_1_percent_of_the_area": [{"copies": 2, "form": "open", "percent_of_the_area": 51.0, "mean_speed_1e5_m_s": 5.26}, {"copies": 2, "form": "open", "percent_of_the_area": 38.0, "mean_speed_1e5_m_s": 5.24}, {"copies": 1, "form": "closed, around holes", "percent_of_the_area": 8.7, "mean_speed_1e5_m_s": 5.53}, {"copies": 2, "form": "closed, around electrons", "percent_of_the_area": 2.8, "mean_speed_1e5_m_s": 5.76}], "percent_of_the_projected_states_within_0.1_eV_of_the_Fermi_level_in_r²SCAN": {"Hf s": 4, "Hf p": 2, "Hf d": 49, "Ni s": 3, "Ni p": 5, "Ni d": 26, "Sn s": 1, "Sn p": 9}, "notes_on_the_results": {"doubts": ["In r²SCAN, PBEsol, RPBE and r²SCAN with spin–orbit coupling the program warned that its phonons hadn't converged with their meshes.", "Its lattice has imaginary harmonic phonons at 295 K in r²SCAN, PBEsol, RPBE and r²SCAN with spin–orbit coupling, of up to 8.9i meV. Whether the real crystal keeps this structure wasn't calculated.", "In HSE06 the program warned of a possible lower state, with a gap or unpaired spins, though true metals can get that warning too. A search of the primitive cell found none."]}, "run_times": ["r²SCAN relaxation of the crystal, with a search for lower electronic states, in the DFT code (10 atoms): 123 s on 32 vCPUs (AMD EPYC).", "PBEsol relaxation of the crystal, with a search for lower electronic states, in the DFT code (10 atoms): 130 s on 32 vCPUs (Intel Xeon).", "RPBE relaxation of the crystal, with a search for lower electronic states, in the DFT code (10 atoms): 97 s on 32 vCPUs (Intel Xeon).", "r²SCAN Fermi surface, in the DFT code (10 atoms): 62 s on 16 vCPUs (AMD EPYC 9755).", "PBEsol Fermi surface, in the DFT code (10 atoms): 26 s on 16 vCPUs (Intel Xeon).", "RPBE Fermi surface, in the DFT code (10 atoms): 23 s on 16 vCPUs (Intel Xeon 6975P-C).", "r²SCAN with spin–orbit coupling Fermi surface, in the DFT code (10 atoms): 158 s on 16 vCPUs (AMD EPYC).", "LAK Fermi surface, in the DFT code (10 atoms): 103 s on 16 vCPUs (Intel Xeon).", "TASK Fermi surface, in the DFT code (10 atoms): 20 s on 16 vCPUs (AMD EPYC 9R45).", "HSE06 Fermi surface, in the DFT code (10 atoms): 180 s on 16 vCPUs (Intel Xeon Platinum 8488C).", "HSE06 Fermi surface after a search for lower electronic states, in the DFT code (10 atoms): 583 s on 16 vCPUs (Intel Xeon)."]}